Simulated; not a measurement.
{"property": "migration barrier, by several methods", "host": "Ge", "host_structure": "diamond-cubic", "defect": "interstitial Na", "charge": 1, "unpaired_electrons": 0, "definition": "The highest point of the lowest path that was found on which the guest can travel without end in at least one direction, counted from the defect's lowest form (a form is a relaxed local minimum), at a fixed charge and spin. As for diffusion in equilibrium, the path needn't pass through that form, though a guest that starts there has to get out of it first. The guest may take a host atom's site while that atom stays beside it (within 3.3 Å for the lowest form, unless the path has a lower one, and about 4.7 Å on the way, or 0.3 Å more in the larger cell). It leaves out the energy to form the defect, and any trapping at others. That path is r²SCAN's, for travel in all three dimensions. Only this charge was tried. It needn't be the stable one at a given Fermi level.", "in_every_method": "The structures are r²SCAN's, in fixed supercells on the host's r²SCAN lattice, and the other methods' values are at those. A method shares the doubts of those that it builds on. There is no zero-point, thermal or spin–orbit term, and the two functionals have no added dispersion term. The values are for supercells with no spin polarisation, and a state with opposite moments on two parts of the defect can be lower. A charged cell has a uniform background, and no correction, which would nearly cancel in a barrier.", "check_against_measurements": "The measured barriers were of guests and vacancies, mostly in silicon, all under 2.1 eV, and none of a halogen. RPA+ and CCSD(T) came no nearer than r²SCAN. The search can miss a lower form or path, which no later method would mend, and a measured barrier can include trapping or be along a harder direction.", "methods": [{"method": "r²SCAN", "program": "dft", "how": "Plane-wave PAW DFT, on the host's r²SCAN lattice, with the supercell fixed and all atoms free. Forms were relaxed from many starts and joined by climbing-image elastic bands, in r²SCAN at 420 eV, in 64 sites with 2×2×2 k-points. The search then went on from its low forms and hops in 216 sites with one mean-value k-point. In all it took 32 relaxations and 9 bands in r²SCAN. r²SCAN's barrier is from single points on the deciding structures, at 520 eV with 2×2×2 k-points. Those runs were made earlier, and aren't among the times below.", "known_error": "It missed 20 measured barriers in covalent semiconductors by 0.11 eV on average (at worst 0.75 too low).", "barrier_eV": 0.97}, {"method": "HSE06", "program": "dft", "how": "r²SCAN's value, plus the change from r²SCAN to HSE06 in self-consistent single points, in 64 sites at 520 eV with 2×2×2 k-points.", "known_error": "It missed 20 measured barriers in covalent semiconductors by 0.14 eV on average (at worst 0.76 too low).", "barrier_eV": 0.97}, {"method": "RPA+ on r²SCAN's orbitals", "program": "dft", "how": "r²SCAN's value, plus the change from r²SCAN to exact exchange with random-phase correlation and a local short-range correction, evaluated once on r²SCAN's orbitals. That is for the whole cell of 64 sites at 500 eV, without the cores' correlation, at the one k-point (½, ½, 0).", "known_error": "It missed 19 measured barriers in covalent semiconductors by 0.11 eV on average (at worst 0.78 too low). Another k-point moved its change by up to 0.24 eV in a test with a small gap, and by 0.03 or less in four others.", "barrier_eV": 0.96, "each_run_with_its_scf": ["33.7 minutes on 32 vCPUs, with 25 GiB", "33.4 minutes on 32 vCPUs, with 25 GiB"]}, {"method": "RPA+ on HSE06's orbitals", "program": "dft", "how": "HSE06's value, plus the change from HSE06 to exact exchange with random-phase correlation and a local short-range correction, evaluated once on HSE06's orbitals. That is for the whole cell of 64 sites at 500 eV, without the cores' correlation, at the one k-point (½, ½, 0).", "known_error": "It missed 20 measured barriers in covalent semiconductors by 0.11 eV on average (at worst 0.77 too low). Other k-points moved its change by up to 0.05 eV in five hops in Si and Ge.", "barrier_eV": 0.97, "each_run_with_its_scf": ["43.0 minutes on 32 vCPUs, with 33 GiB", "42.0 minutes on 32 vCPUs, with 33 GiB"]}, {"method": "CCSD(T) embedded in RPA+", "program": "dft", "how": "The value in RPA+ on HSE06's orbitals, plus the change when coupled cluster with singles, doubles and perturbative triples replaces it for a region around the defect, in the same cell and at the same k-point. It keeps about 8 to 11 virtual natural orbitals for each occupied one, with an MP2 correction for more. The rest of the crystal stays in RPA+.", "known_error": "It missed 20 measured barriers in covalent semiconductors by 0.11 eV on average (at worst 0.73 too low). A larger region or more virtual orbitals moved it by up to 0.03 eV in five simple closed-shell hops.", "why_null": "It wasn't run, since a region of whole shells, with all the nearest neighbours of the atoms that change, would have over about 48 occupied orbitals, the limit that was set for these machines' memory.", "barrier_eV": null}], "structures": {"about": "r²SCAN's places in the smaller cell, in Å, of the atoms near the change, at the minimum and then at the saddle, where like atoms are paired by nearness. The saddle needn't lie beside the minimum, so the arrows needn't show a single hop, and an atom's periodic image may be nearer to the guest than the place that is shown.", "unit_cell_ang": [[5.675, 0.0, 0.0], [0.0, 5.675, 0.0], [0.0, 0.0, 5.675]], "supercell_ang": [[0.0, -11.35, 0.0], [-11.35, 0.0, 0.0], [0.0, 0.0, -11.35]], "atoms": ["Na 0.00 0.00 0.00 → -0.71 0.71 -0.71", "Ge -1.50 -1.50 -1.50 → -1.51 -1.57 -1.51", "Ge 1.50 1.50 -1.50 → 1.57 1.51 -1.51", "Ge 0.00 0.00 -2.89 → 0.09 -0.09 -2.99", "Ge -1.50 1.50 1.50 → -1.51 1.51 1.58", "Ge -2.89 0.00 0.00 → -2.99 -0.09 0.09", "Ge 0.00 2.89 0.00 → 0.09 2.99 0.09", "Ge 1.50 -1.50 1.50 → 1.38 -1.38 1.38", "Ge 2.89 0.00 0.00 → 2.85 0.02 -0.02", "Ge 0.00 0.00 2.89 → -0.02 0.02 2.86", "Ge 0.00 -2.89 0.00 → -0.02 -2.86 -0.02"]}, "run_times": ["r²SCAN single point, in the DFT code, 2 runs (65 atoms): 26 to 27 s each on 16 vCPUs (AMD EPYC).", "HSE06 single point, in the DFT code, 2 runs (65 atoms): 163 to 174 s each on 16 vCPUs (AMD EPYC).", "RPA+ single point on r²SCAN's orbitals, in the DFT code, 2 runs (65 atoms): 2,004 to 2,024 s each on 32 vCPUs (AMD EPYC).", "RPA+ single point on HSE06's orbitals, in the DFT code, 2 runs (65 atoms): 2,518 to 2,582 s each on 32 vCPUs (AMD EPYC)."]}